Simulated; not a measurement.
{"film": "amorphous In–Ga–Zn oxide (In:Ga:Zn = 2:1:3)", "defect": "an oxygen vacancy", "series": "Oxygen vacancies in amorphous In–Ga–Zn oxide (In:Ga:Zn = 2:1:3), from site to site", "method": "Plane-wave PAW DFT in our DFT code, at the one k-point (¼, ¼, ¼) and at the film's own fixed lattice. r²SCAN found the structures, with the middle of a smooth cutoff at 330 eV in the searches and then at 540 eV. HSE06, DD-PBE0 and HISS are single points at those structures, at 510 eV. DD-PBE0 has 1/ε∞ = 0.26 of exact exchange, by the film's calculated ε∞, and HISS is a double range-separated hybrid. An even number of electrons was relaxed without spin, and then tested for a lower magnetic state in r²SCAN, but in the hybrids only at saddles with a narrow gap. \"HSE06, relaxed\" is no single point, but has each structure converged again in HSE06. At each charge DFT relaxed starting structures about the site, and for a full shell that stayed there a learned potential proposed more. The lowest form at the site was taken, which needn't be the lowest in the cell. Where hops were searched, it then settled, step by step, into any lower minimum that it reaches with its electrons kept, either over less than 0.2 eV or, if that minimum is no hop away, by a way no higher than its lowest hop. Values are for the settled form unless they say otherwise. A vacancy lies at that O site of the perfect film which is left over when all O are matched to those by the least movement, so it can move while trapped electrons stay on some of the same metals. An ionised one often settles at another site, and its main level then includes that move. Annealing, which wasn't done, would let an ionised one find lower sites and the glass close up further about it, and so raise its levels. A hop moves an O or H by over 1.5 Å to another site, or changes what an H is bonded to. It keeps any trapped electrons at every minimum and saddle on its way, and in r²SCAN has a barrier back of at least 0.15 eV. Its barrier is r²SCAN's highest saddle over the start, with no zero-point energy or correction for images. Where it has several, those within 0.1 eV of that one were tested too, and some lower ones, as where its prefactor is large. Its rate adds the waiting time over any of them that lengthens the wait by a quarter or more in some method. An untested one may still be the slowest. A rate is along that one way, and counts no time in any minimum but the start. A hop's end may fall further. A single hop may be undone, so these aren't the activation energies of diffusion. Climbing-image nudged elastic bands (NEBs) ran towards the likeliest neighbouring minima. A saddle was sought at each hump, and any that converged was relaxed down both sides, until saddles, or NEBs with no hump, joined the two ends, or a few rounds had run. The lowest hops found are given, with each sort of end in turn. Rates are from harmonic transition-state theory with quantum modes and no thermal expansion, times Skodje and Truhlar's tunnelling factor for a parabolic barrier. A prefactor is one saddle's rate divided by exp(−barrier/kT), so it includes the zero-point energy, which the barrier leaves out. Every method's rate has r²SCAN's prefactor, in which any other mode within 15 cm⁻¹ of zero counts as 15. The modes are the whole cell's, at the lower cutoff. Structures and charges are r²SCAN's. In, Ga and Zn count as bonded to O within 2.65, 2.35 and 2.5 Å, and to H within 2.45, 2.2 and 2.25. A bond to O is broken or made if it passes that by 0.15 Å on both sides. Coordinates are in Å from the O, the vacant site, the H or the middle of two H.", "film's_making": "The film is modelled by 7 cubic, periodic and stoichiometric cells of 162 atoms, with no surface and no hydrogen of their own. A learned potential cooled each from a melt, at 10 K/ps from 1,900 to 700 K, at no pressure. 3 more of this film's cells were dropped for beginning to crystallise. r²SCAN relaxed the cells to zero pressure, though a cube keeps a shear stress of about 1 GPa, and aged them: it put a vacancy (neutral, and +2) or a proton at each O, or a hydride beside each metal atom, relaxed, undid that and relaxed again, and kept any form that was over 0.04 eV lower with no O–O or metal–metal bond. A wider search can still find lower ones. A sputtered or ALD film isn't made so, and its structure may differ.", "known_errors": "At 34 sites r²SCAN's search was repeated with twice the effort and another seed. Of their 50 lowest barriers, 37 stayed within 0.05 eV. The rest moved by a median of 24%, and three several-fold, mostly as the defect began in another form. At the full cutoff and with opposite finite differences, 12 hops' r²SCAN prefactors moved by 0.08 of a decade (root mean square; 20%), but the harmonic approximation itself wasn't tested. Converged again in cells eight times as large, in r²SCAN at the lower cutoff, 61 barriers moved by 0.10 eV (root mean square; 12% of their mean), and most where the defect rearranges the film widely. Nine more had saddles whose filled level lay over r²SCAN's conduction edge or within 0.3 eV of it, and at least four of those ionised. Even with their electrons kept at the defect, the nine fell by 25% on average (17% in HSE06 at those structures), and two by over 75%. At the same structures, 31 r²SCAN barriers differed in VASP by 0.05 eV (root mean square; 6%). Against the RPA at the same structures, 36 barriers of defects with H were on average 12% lower in r²SCAN, and 7 to 8% in HSE06 and DD-PBE0, while HISS's scattered by 12%. For 24 of bare vacancies, the root mean square difference was 5% in HSE06 and DD-PBE0, 10% in r²SCAN and 14% in HISS. ", "lab_check": "We found no measured barrier or rate that is known to be this defect's, so these values are unchecked. Models of films' anneals and transistors' drift that were built on like calculations have missed their tests against measurements.", "cell": {"atoms": "In24 Ga12 Zn36 O90", "side_Å": 12.71, "film's_density_g/cm³": 6.06}, "site": "cell 5, site 154 (In3Zn), an O that was chosen at random, apart from its cell's others", "charges": [{"charge": "+2", "start": {"vacant_O_site_in_the_perfect_film,_which_isn't_the_chosen_one": {"its_metals_(and_how_many_O_each_has)": "Ga at 1.93 Å (5 O), Zn at 1.96 Å (4 O), Zn at 2.07 Å (5 O), In at 2.30 Å (6 O)", "Bader_charge_e": -1.28, "electron's_potential_energy_over_the_mean_at_O_eV": 0.21}}, "search": "20 relaxations at neighbouring places, 49 NEBs and 48 saddles", "hops": [{"hop": "the vacancy moves", "saddles_on_the_way": 1, "film's_change": {"furthest_move": "O by 1.87 Å", "move_over_0.5_Å": "4 O and 2 Zn", "bonds_broken": "1 Ga–O and 2 Zn–O", "bonds_made": "1 In–O, 1 Ga–O and 2 Zn–O"}, "saddle": {"its_unstable_mode_moves_most": "O", "moving_O's_metals": "Ga at 1.86 Å (4 O), Zn at 1.97 Å (4 O), Zn at 2.02 Å (4 O)", "atoms_within_3.5_Å_of_the_moving_O_xyz": "O 0.00 0.00 0.00; Ga 0.29 -0.04 -1.83; Zn -1.90 -0.27 0.43; Zn 1.05 -0.91 1.47; Ga -0.94 2.23 -0.48; O -1.92 1.53 1.23; O -0.21 1.72 -2.15; O 2.16 -0.22 -1.88; O 1.78 -2.52 0.42; O -0.32 -1.31 2.81; Zn -1.17 0.58 2.95; O -0.83 -0.93 -2.98; O 0.64 1.26 2.94; O -3.09 -0.24 -1.14; O -2.47 -2.00 0.95; Zn 0.81 2.73 1.78", "imaginary_wavenumber_cm⁻¹": 53}, "end": {"metals_about_the_emptied_site": "Ga2Zn"}, "end_over_the_start_eV": {"r²SCAN": 0.15, "HSE06": 0.27, "DD-PBE0": 0.28, "HISS": 0.36, "HSE06, relaxed": 0.28}, "barrier_eV": {"r²SCAN": 0.44, "HSE06": 0.56, "DD-PBE0": 0.58, "HISS": 0.74, "HSE06, relaxed": 0.57}, "barrier's_range_across_methods": {"eV": 0.29, "percent_of_their_mean": 50}, "zero-point_change_eV": -0.06, "rates": {"100 °C": {"prefactor_THz": 19.0, "log10_of_the_rate_per_second": {"r²SCAN": 7.3, "HSE06": 5.7, "DD-PBE0": 5.5, "HISS": 3.4, "HSE06, relaxed": 5.5}, "range_in_decades": 3.9}, "250 °C": {"prefactor_THz": 15.0, "log10_of_the_rate_per_second": {"r²SCAN": 8.9, "HSE06": 7.7, "DD-PBE0": 7.6, "HISS": 6.1, "HSE06, relaxed": 7.6}, "range_in_decades": 2.8}, "400 °C": {"prefactor_THz": 13.0, "log10_of_the_rate_per_second": {"r²SCAN": 9.8, "HSE06": 8.9, "DD-PBE0": 8.8, "HISS": 7.6, "HSE06, relaxed": 8.8}, "range_in_decades": 2.2}}}, {"hop": "the vacancy moves", "saddles_on_the_way": 2, "at_the_highest": "a rearrangement on the way", "film's_change": {"furthest_move": "O by 1.74 Å", "move_over_0.5_Å": "4 O, 2 Zn and 1 Ga", "bonds_broken": "2 In–O and 3 Zn–O", "bonds_made": "3 In–O, 2 Ga–O and 2 Zn–O"}, "saddle": {"its_unstable_mode_moves_most": "O", "moving_O's_metals": "Zn at 1.88 Å (4 O), Zn at 1.91 Å (4 O), In at 2.08 Å (5 O)", "atoms_within_3.5_Å_of_the_moving_O_xyz": "O 0.00 0.00 0.00; Zn -0.59 -0.30 1.76; Zn 1.65 -0.60 -0.77; In -1.43 1.43 -0.49; O -2.43 0.45 1.26; O 1.10 0.64 2.59; O -0.22 1.70 -2.36; O 3.08 0.09 0.52; Zn 2.23 -1.04 2.03; O 2.19 0.31 -2.40; In 2.26 1.91 1.38; O 1.79 -2.58 -1.06; Zn -2.08 -2.60 -0.37", "imaginary_wavenumber_cm⁻¹": 64}, "end": {"metals_about_the_emptied_site": "In3Zn"}, "end_over_the_start_eV": {"r²SCAN": 0.42, "HSE06": 0.44, "DD-PBE0": 0.44, "HISS": 0.46, "HSE06, relaxed": 0.45}, "barrier_eV": {"r²SCAN": 0.65, "HSE06": 0.65, "DD-PBE0": 0.65, "HISS": 0.68, "HSE06, relaxed": 0.64}, "barrier's_range_across_methods": {"eV": 0.04, "percent_of_their_mean": 7}, "zero-point_change_eV": -0.01, "rates": {"100 °C": {"prefactor_THz": 6.1, "log10_of_the_rate_per_second": {"r²SCAN": 4.0, "HSE06": 4.1, "DD-PBE0": 4.0, "HISS": 3.6, "HSE06, relaxed": 4.2}, "range_in_decades": 0.6}, "250 °C": {"prefactor_THz": 6.1, "log10_of_the_rate_per_second": {"r²SCAN": 6.5, "HSE06": 6.6, "DD-PBE0": 6.5, "HISS": 6.2, "HSE06, relaxed": 6.6}, "range_in_decades": 0.4}, "400 °C": {"prefactor_THz": 6.1, "log10_of_the_rate_per_second": {"r²SCAN": 7.9, "HSE06": 7.9, "DD-PBE0": 7.9, "HISS": 7.7, "HSE06, relaxed": 8.0}, "range_in_decades": 0.3}}}, {"hop": "the vacancy moves", "saddles_on_the_way": 2, "film's_change": {"furthest_move": "O by 2.03 Å", "move_over_0.5_Å": "3 O, 2 Zn and 1 Ga", "bonds_broken": "2 In–O and 3 Zn–O", "bonds_made": "2 In–O, 2 Ga–O and 3 Zn–O"}, "saddle": {"its_unstable_mode_moves_most": "O", "moving_O's_metals": "Zn at 1.90 Å (4 O), Zn at 2.02 Å (4 O), In at 2.09 Å (5 O), Zn at 2.28 Å (5 O)", "atoms_within_3.5_Å_of_the_moving_O_xyz": "O 0.00 0.00 0.00; Zn -0.43 -0.83 -1.65; Zn 0.41 -1.05 1.67; In 0.54 1.83 0.84; Zn -2.03 -0.46 0.94; O -0.48 0.68 2.32; O -2.33 -0.92 -1.02; O 1.31 2.63 -1.01; O 0.47 0.15 -3.09; O -0.39 -2.79 1.54; O 0.02 -2.76 -1.77; O 2.16 -1.22 2.36; In -3.06 1.10 -1.16", "imaginary_wavenumber_cm⁻¹": 88}, "end": {"metals_about_the_emptied_site": "InZn3"}, "end_over_the_start_eV": {"r²SCAN": 0.53, "HSE06": 0.53, "DD-PBE0": 0.54, "HISS": 0.59, "HSE06, relaxed": 0.54}, "barrier_eV": {"r²SCAN": 0.83, "HSE06": 0.83, "DD-PBE0": 0.84, "HISS": 0.91, "HSE06, relaxed": 0.84}, "barrier's_range_across_methods": {"eV": 0.09, "percent_of_their_mean": 10}, "zero-point_change_eV": -0.02, "rates": {"100 °C": {"prefactor_THz": 5.0, "log10_of_the_rate_per_second": {"r²SCAN": 1.5, "HSE06": 1.5, "DD-PBE0": 1.4, "HISS": 0.3, "HSE06, relaxed": 1.4}, "range_in_decades": 1.2}, "250 °C": {"prefactor_THz": 4.7, "log10_of_the_rate_per_second": {"r²SCAN": 4.7, "HSE06": 4.7, "DD-PBE0": 4.6, "HISS": 3.9, "HSE06, relaxed": 4.6}, "range_in_decades": 0.9}, "400 °C": {"prefactor_THz": 4.7, "log10_of_the_rate_per_second": {"r²SCAN": 6.5, "HSE06": 6.4, "DD-PBE0": 6.4, "HISS": 5.8, "HSE06, relaxed": 6.4}, "range_in_decades": 0.7}}}]}, {"charge": "0", "start": {"vacant_O_site_in_the_perfect_film": {"its_metals_(and_how_many_O_each_has)": "In at 2.10 Å (6 O), In at 2.10 Å (6 O), Zn at 2.17 Å (5 O), In at 2.26 Å (6 O)", "Bader_charge_e": -1.29, "electron's_potential_energy_over_the_mean_at_O_eV": 0.32}, "trapped_electrons": {"of_the_highest_filled_level": "In with 4 O has 19% (and gains 0.62 e), Zn with 3 O has 18% (and gains 0.35 e)", "closest_of_those_metals": "In–Zn at 2.69 Å, against 4.27 in the perfect film"}}, "search": "12 relaxations at neighbouring places, 12 NEBs and 16 saddles", "ionising": "It can give electrons to the conduction band. In r²SCAN the lowest such way found has its top 0.08 eV over the start. That is only an upper bound, and has no rate, since the band lies well over its true edge at this k-point.", "hops": "None with a converged saddle and its electrons trapped all the way was found within about 3.5 eV, which doesn't show that there is none."}], "note_on_the_runs": "A run of rough relaxations has up to four, with the time of all and the steps of the longest.", "run_times": ["rough r²SCAN relaxations of a search, in our DFT code, 7 runs (161 atoms): 135 to 373 s each on 8 vCPUs (AMD EPYC).", "rough r²SCAN bands, with their saddles and descents, in our DFT code, 50 runs (161 atoms): 94 to 1,835 s each on 8 vCPUs (AMD EPYC, AMD EPYC 9755, Intel Xeon).", "r²SCAN saddle search and single point, in our DFT code, 4 runs (161 atoms): 197 to 617 s each on 8 vCPUs (AMD EPYC, AMD EPYC 9755, Intel Xeon).", "single points in HSE06, DD-PBE0, HISS, with the search for lower states, in our DFT code, 6 runs (161 atoms): 767 to 1,955 s each on 16 vCPUs (Intel Xeon).", "HSE06 saddle search and single point, in our DFT code, 3 runs (161 atoms): 842 to 2,526 s each on 16 vCPUs (Intel Xeon).", "r²SCAN relaxation and single point, in our DFT code, 3 runs (161 atoms): 154 to 265 s each on 8 vCPUs (AMD EPYC, Intel Xeon).", "HSE06 relaxation and single point, in our DFT code, 3 runs (161 atoms): 548 to 1,205 s each on 16 vCPUs (AMD EPYC, Intel Xeon).", "the whole cell's rough r²SCAN force constants, by finite differences, in our DFT code, 4 runs (161 atoms): 17,241 to 22,182 s each on 4 vCPUs (Intel Xeon).", "rough r²SCAN relaxations of a search, in our DFT code, 3 runs (161 atoms): 342 to 1,060 s each on 4 vCPUs (AMD EPYC, Intel Xeon).", "rough r²SCAN bands, with their saddles and descents, in our DFT code, 11 runs (161 atoms): 602 to 6,488 s each on 4 vCPUs (AMD EPYC, Intel Xeon)."]}